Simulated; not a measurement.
{"formula": "CaLaZnSi3", "space_group": "Fmmm", "property": "plasma frequency and Fermi velocity", "method": {"name": "r²SCAN", "program": "The DFT code and BoltzTraP2 26.3.1", "known_error": "In our tests on 28 metals, its plasma frequencies missed the measured ones by 13% in the median and were mostly too high, most of all in the magnets Fe and FeSn, at 1.7 and 2.6 times the measured."}, "notes": ["BoltzTraP2 interpolated the bands from 381 irreducible k-points. The sums over the Fermi surface are at 300 K, without spin–orbit coupling. The plasma frequency is Drude's, unscreened. All electrons are taken to have one mean free path λ, which isn't calculated. Correlations that make electrons heavier are left out."], "values": {"plasma_frequency_eV": 2.67, "rms_fermi_velocity_1e5_m_per_s": 4.2, "resistivity_times_mean_free_path_1e-16_ohm_m2": 31.5, "lowest_plasma_frequency_eV": 2.48, "highest_plasma_frequency_eV": 2.88, "resistivity_times_mean_free_path_along_best_axis_1e-16_ohm_m2": 28.7, "resistivity_times_mean_free_path_along_worst_axis_1e-16_ohm_m2": 34.7}, "structure": {"cell": {"a": 8.133, "b": 8.844, "c": 14.219}, "sites": [["Ca", "8f", 0.25, 0.25, 0.25], ["La", "8h", 0, 0.2439, 0], ["Zn", "8i", 0, 0, 0.3311], ["Si", "8i", 0, 0, 0.1658], ["Si", "16n", 0.2478, 0, 0.4169]], "relaxed_in": "r²SCAN", "starting_structure": "a guess, made by putting other elements into another crystal's structure, and relaxing or resizing it with learned potentials"}, "ground_state": {"method": "r²SCAN", "program": "dft", "energy_above_hull_meV_per_atom": 4, "magnetic_order": "none"}, "notes_on_the_results": {"notes": ["The plasma frequency is 2.88 eV along c, 2.63 along a and 2.48 along b, with a root mean square of 2.67. On their own k-mesh, these sums have 0.33 states per eV and atom at the Fermi level.", "The resistivity times λ is 28.7 × 10⁻¹⁶ Ω m² along c, 31.7 along a and 34.7 along b, with a harmonic mean of 31.5."]}, "run_times": {"this_property": ["r²SCAN single point with band energies, 5 runs (12 atoms, 192 k-points): from 8 s (bands at 62 k-points) to 33 s (bands at 320 k-points) on 16 vCPUs (AMD EPYC), summing to 1.7 min.", "BoltzTraP2, band interpolation and Boltzmann transport, 3 runs (12 atoms, 6 bands): from 3 s (62 irreducible k-points) to 4 s (381 irreducible k-points) on 4 vCPUs (AMD EPYC), summing to 11 s.", "Together these used 28 vCPU-minutes."]}}